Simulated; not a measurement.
{"material": "P2₁/c Ag₂SiS₃(001) on I4/mmm Ba₂SnO₄(001)", "family": "junctions of semiconductors and insulators", "design": {"substrate": "Ba2SnO4", "film": "Ag2SiS3", "fit": 1}, "method": "One abrupt interface between two stoichiometric slabs in vacuum, at 0 K, with the film strained to the substrate. Indices are on the axes of each space group's standard setting. Each crystal was relaxed beforehand in r²SCAN+rVV10 in VASP. The learned potential PET-MAD ranked its faces and endings, and with D3 chose the arrangement, and but for magnetic metals and some other magnets set the film's thinning and inner displacements and each slab's far face, which DFT holds as they are. r²SCAN+rVV10 in our DFT code (PAW, 480 eV, dipole correction) relaxed up to 6 Å on each side of the interface, and the same atoms of each slab alone, for up to three pairs of endings. The values are those of the pair with the highest work of separation less the cost of its two cuts, which is the potential's less what the bare slabs gain in DFT. Band edges are those of the unstrained bulk crystals in HSE06, plus any spin–orbit shift from r²SCAN in VASP, lined up by the atoms' potentials in each slab's middle, and followed to the interface along any field there.", "check_against_measurements": {"summary": "The valence offsets were compared with published measurements on 103 pairs, whatever face was measured, and the conduction offsets on 40, many of them derived from measured gaps. They were 0.91 and 0.93 eV off (root mean square). Half of the valence offsets were within 0.38 eV, but 19 missed by over 1 eV, and the worst by 3.9 eV. Sorted afterwards, those with a face that is said to be made neutral by a partly filled plane, or with a warning of a field, did no better than predicting no change, and those with a gap of over 6 eV were about 1.2 eV off. The work and the dipole are unchecked. About a fifth of the library was added after this comparison: most of its magnets, ordered alloys and semimetals, every crystal of over 24 atoms, and those with Pr, Nd or a noble gas.", "properties": {"valence offset": {"bar": "missed, with a mean error in a change of 0.92 eV, against a bar of 0.35 and 1.76 for predicting no change", "least_change_taken_as_resolved": "0.95 eV"}, "conduction offset": {"bar": "missed, with a mean error in a change of 0.70 eV, against a bar of 0.35 and 1.42 for predicting no change", "least_change_taken_as_resolved": "0.95 eV"}}}, "known_limit": "Our DFT code often warns that a k-mesh, which is shifted off Γ, lacks the crystal's symmetry. For 107 bulk crystals with that warning, the HSE06 gaps were within 0.1 eV of VASP's. Its effect on the slabs is untested.", "warnings": ["Nothing tests how far the two crystals would react in time, or whether this interface could be grown. Other faces, endings or oxygen contents can give very different values."], "caution": "Some of these results are doubtful; see the notes after them.", "substrate": {"formula": "Ba2SnO4", "space_group": "I4/mmm", "lattice_lengths_A": [4.144, 4.144, 13.277], "face": "(001)", "cells_in_the_ending": 1, "outer_planes_before_relaxing": "BaO, SnO₂ at 2.1 Å", "on_the_relaxed_bare_face": "each element's outermost atom lies at a depth of 0.0 Å for O, 0.1 Å for Ba and 2.0 Å for Sn", "hse06_gap_eV": 4.42, "r2scan_rvv10_gap_without_spin_orbit_coupling_eV": 3.47, "spin_orbit_coupling_included": true, "bare_ionisation_energy_eV": 4.86, "bare_electron_affinity_eV": 0.44}, "film": {"formula": "Ag2SiS3", "space_group": "P2_1/c", "lattice_lengths_A": [6.587, 6.612, 13.043], "face": "(001)", "cells_in_the_ending": 1, "outer_planes_before_relaxing": "Ag, S₂ at 1.2 Å, Ag at 1.7 Å, Si₂S at 2.8 Å (the cut goes through a plane of Ag₂, and leaves it partly filled, with Ag)", "on_the_relaxed_bare_face": "each element's outermost atom lies at a depth of 0.0 Å for Ag, 0.1 Å for S and 2.0 Å for Si", "note": "The lattice lengths are the unstrained crystal's, and the bare levels the strained film's.", "hse06_gap_eV": 2.51, "r2scan_rvv10_gap_without_spin_orbit_coupling_eV": 1.82, "spin_orbit_coupling_included": true, "bare_ionisation_energy_eV": 6.11, "bare_electron_affinity_eV": 3.6}, "fit": "2 cells of Ag₂SiS₃(001) on 5 of Ba₂SnO₄(001), with [1-10] along [2-10], in 85.9 Å² and 201 atoms; the film is strained by −0.5% and −0.9% in the plane and +1.0% along its normal", "values": {"valence_offset_eV": 0.24, "conduction_offset_eV": -1.67, "work_of_separation_J_per_m2": 0.61, "shortest_distance_across_A": 2.12, "interface_dipole_eV": 1.5, "alignment": "straddling (type I), with the lower conduction edge in Ag₂SiS₃ and the higher valence edge in Ag₂SiS₃"}, "standard_errors": {}, "definitions": {"valence_offset_eV": "The film's valence edge less the substrate's.", "conduction_offset_eV": "The film's conduction edge less the substrate's.", "work_of_separation_J_per_m2": "The energy to part the interface into two relaxed slabs, with the film still strained.", "shortest_distance_across_A": "The shortest distance between an atom of the substrate and one of the film.", "interface_dipole_eV": "How far joining raises the film's levels against the substrate's, from where a common vacuum level puts them."}, "search": ["the learned potential PET-MAD, with D3's dispersion, relaxed 32 placings of 2 pairs of endings, and has a work of separation of 0.62 J/m² for this one", "Ba₂SnO₄ ends, before relaxing and in one cell of its face, in BaO, SnO₂ at 2.1 Å", "Ag₂SiS₃ ends, before relaxing and in one cell of its face, in Ag, S₂ at 1.2 Å, Ag at 1.7 Å, Si₂S at 2.8 Å (the cut goes through a plane of Ag₂, and leaves it partly filled, with Ag)"], "other_endings": ["in the same DFT with Ag₂SiS₃ ending in Ag, S₂ at 1.1 Å, Ag at 1.6 Å, Si₂S at 2.8 Å (the cut goes through a plane of Ag₂, and leaves it partly filled, with Ag), which ranks 0.00 J/m² behind: valence offset +0.24 eV, conduction offset −1.67 eV, dipole +1.50 eV and work of separation 0.61 J/m², with a bare ionisation energy of 6.12 eV for Ag₂SiS₃ and Ag–O nearest across (its joined cell's furthest atom, of Ag, moved 2.28 Å; less sure, for a rearranged joined cell)", "another pair of endings ties with the first, in this ranking or in the potential's alone, so its values could have come first"], "bonding": "shortest distance across 2.12 Å (Ag–O, the film's atom first); contacts within 1.17 times their covalent radii and 0.7 Å of both atoms' shortest: Ag–O 2.3 per nm² at 2.12–2.20 Å, S–Ba 4.7 per nm² at 3.27–3.55 Å, Ag–Ba 2.3 per nm² at 3.93–4.03 Å", "structure": {"cell_A": [[4.144, 8.288, 0.0], [-8.288, 4.144, 0.0], [0.0, 0.0, 56.0]], "symbols": "O Ba Sn O O Ba O O Ba Sn O O Ba O O Ba Sn O O Ba O O Ba Sn O O Ba O O Ba Sn O O Ba O O Ba Sn O O Ba O O Ba Sn O O Ba O O Ba Sn O O Ba O O Ba Sn O O Ba O O Ba Sn O O Ba O O Ba Sn O O Ba O O Ba Sn O O Ba O O Ba Sn O O Ba O O Ba Sn O O Ba O O Ba Sn O O Ba O Ag S S Ag S Si Si S Ag S S Ag Ag S S Ag S Si Si S Ag S S Ag Ag S S Ag S Si Si S Ag S S Ag Ag S S Ag S Si Si S Ag S S Ag Ag S S Ag S Si Si S Ag S S Ag Ag S S Ag S Si Si S Ag S S Ag Ag S S Ag S Si Si S Ag S S Ag Ag S S Ag S Si Si S Ag S S Ag", "substrate_atoms": 105, "positions_from_the_learned_potential_A": [[-4.15, 4.15, 7.26], [-2.07, 6.22, 7.36], [-4.15, 4.14, 9.3], [-2.07, 4.14, 9.3], [-4.15, 6.22, 9.3], [-2.08, 6.22, 11.25], [-4.14, 4.15, 11.37], [-2.07, 6.22, 13.87], [-4.14, 4.14, 13.99], [-2.07, 6.22, 15.94], [-4.14, 6.22, 15.94], [-2.07, 4.14, 15.94], [-0.0, 8.29, 17.88], [-2.07, 6.22, 18.01], [-4.16, 4.15, 20.5], [-2.08, 6.2, 20.64], [-4.14, 4.14, 22.57], [-2.08, 4.14, 22.61], [-4.14, 6.19, 22.57], [-1.97, 6.29, 24.59], [-0.04, 8.31, 24.54], [-4.15, 8.29, 7.26], [-2.07, 10.36, 7.36], [-4.15, 8.29, 9.3], [-2.07, 8.29, 9.3], [-4.15, 10.36, 9.3], [-2.08, 10.36, 11.25], [-4.14, 8.29, 11.37], [-2.07, 10.36, 13.87], [-4.14, 8.29, 13.99], [-2.07, 10.36, 15.94], [-4.14, 10.36, 15.94], [-2.07, 8.29, 15.94], [-4.14, 4.14, 17.88], [-2.07, 10.36, 18.01], [-4.14, 8.3, 20.49], [-2.07, 10.37, 20.63], [-4.14, 8.28, 22.55], [-2.07, 8.28, 22.52], [-4.13, 10.37, 22.61], [-2.07, 10.27, 24.56], [-4.15, 4.08, 24.63], [-0.0, 0.0, 7.26], [-6.22, 6.22, 7.36], [4.14, 8.29, 9.3], [-6.22, 4.14, 9.3], [-0.0, 2.07, 9.3], [-6.22, 6.22, 11.25], [-0.0, 0.0, 11.37], [-6.22, 6.22, 13.87], [-8.29, 4.14, 13.99], [-6.22, 6.22, 15.94], [0.0, 2.07, 15.94], [-6.22, 4.14, 15.94], [-4.14, 8.29, 17.88], [-6.22, 6.22, 18.01], [-8.26, 4.15, 20.51], [-6.22, 6.21, 20.64], [-8.28, 4.14, 22.58], [-6.22, 4.15, 22.64], [0.0, 2.06, 22.63], [-6.18, 6.3, 24.54], [-4.15, 8.25, 24.56], [-0.0, 4.15, 7.26], [2.07, 6.22, 7.36], [-0.0, 4.14, 9.3], [2.07, 4.14, 9.3], [-0.0, 6.22, 9.3], [2.07, 6.22, 11.25], [-0.0, 4.15, 11.37], [2.07, 6.22, 13.87], [0.0, 4.14, 13.99], [2.07, 6.22, 15.94], [0.0, 6.22, 15.94], [-6.22, 8.29, 15.94], [4.14, 8.29, 17.88], [2.07, 6.22, 18.01], [-0.03, 4.1, 20.51], [2.08, 6.21, 20.64], [-0.0, 4.15, 22.58], [-6.21, 8.29, 22.51], [-0.0, 6.22, 22.52], [2.06, 6.16, 24.6], [4.14, 8.29, 24.68], [-0.0, 8.29, 7.26], [-2.07, 2.07, 7.36], [-0.0, 8.29, 9.3], [2.07, 8.29, 9.3], [-4.15, 2.07, 9.3], [-2.08, 2.07, 11.25], [-0.0, 8.29, 11.37], [-2.07, 2.07, 13.87], [0.0, 8.29, 13.99], [-2.07, 2.07, 15.94], [-4.14, 2.07, 15.94], [2.07, 8.29, 15.94], [-0.0, 4.14, 17.88], [-2.07, 2.07, 18.01], [0.04, 8.3, 20.48], [-2.06, 2.08, 20.63], [0.01, 8.29, 22.53], [2.1, 8.28, 22.59], [-4.14, 2.08, 22.54], [-2.11, 2.05, 24.52], [0.07, 4.22, 24.6], [-7.53, 5.57, 48.74], [-6.41, 7.67, 48.65], [3.61, 7.69, 48.5], [-2.02, 1.29, 47.72], [0.49, 6.14, 46.94], [1.04, 4.05, 46.8], [-3.6, 11.56, 46.72], [-3.03, 9.49, 46.46], [1.38, 7.86, 45.34], [-6.12, 7.91, 45.04], [3.83, 8.14, 44.95], [-5.24, 9.99, 43.83], [-1.11, 8.01, 43.8], [0.86, 6.64, 42.67], [-3.09, 9.14, 42.63], [-3.33, 11.59, 42.15], [-5.91, 7.68, 41.19], [1.12, 7.75, 40.91], [-3.84, 8.27, 40.89], [3.19, 8.34, 40.61], [0.6, 4.42, 39.65], [0.37, 6.87, 39.17], [-3.58, 9.38, 39.12], [0.47, 1.79, 38.01], [2.52, 6.03, 37.98], [1.76, 3.75, 36.85], [3.41, 8.11, 36.8], [-4.1, 8.15, 36.32], [0.31, 6.57, 35.37], [0.89, 4.5, 35.1], [-3.76, 11.98, 35.06], [-3.18, 9.91, 34.78], [1.23, 8.34, 33.83], [2.01, 4.22, 33.35], [-0.48, 0.3, 33.3], [2.9, 6.31, 32.18], [-1.27, 8.47, 32.15], [0.67, 7.0, 30.99], [-3.28, 9.53, 30.94], [-3.4, 12.03, 30.76], [-6.09, 8.18, 29.37], [0.96, 8.11, 29.23], [-4.01, 8.79, 29.11], [3.08, 8.77, 29.12], [0.23, 5.02, 27.98], [0.37, 7.4, 27.4], [-3.74, 9.96, 27.43], [3.82, 8.39, 26.8], [-1.31, 7.64, 48.74], [-0.2, 9.75, 48.65], [-2.61, 5.62, 48.5], [-4.09, 7.5, 47.72], [-5.73, 4.07, 46.94], [-1.03, 10.27, 46.8], [-1.53, 5.34, 46.72], [-0.96, 3.27, 46.46], [-4.83, 5.78, 45.34], [0.09, 9.98, 45.04], [-2.39, 6.07, 44.95], [-3.16, 3.78, 43.83], [-7.33, 5.94, 43.8], [-5.36, 4.57, 42.67], [-1.02, 2.93, 42.63], [-1.26, 5.38, 42.15], [0.31, 9.75, 41.19], [-5.1, 5.68, 40.91], [-1.77, 2.05, 40.89], [-3.03, 6.27, 40.61], [-1.47, 10.64, 39.65], [-5.85, 4.8, 39.17], [-1.5, 3.16, 39.12], [-1.61, 8.01, 38.01], [-3.7, 3.96, 37.98], [-0.31, 9.96, 36.85], [-2.81, 6.04, 36.8], [-2.02, 1.93, 36.32], [-5.91, 4.5, 35.37], [-1.18, 10.71, 35.1], [-1.69, 5.76, 35.06], [-1.11, 3.69, 34.78], [-4.98, 6.26, 33.83], [-4.2, 2.15, 33.35], [-2.55, 6.52, 33.3], [-3.32, 4.24, 32.18], [0.81, 2.25, 32.15], [-5.46, 5.11, 31.0], [-1.14, 3.45, 30.98], [-1.52, 5.9, 30.39], [0.21, 10.12, 29.64], [-5.27, 6.2, 29.22], [-1.9, 2.49, 29.3], [-3.22, 6.77, 28.78], [-1.73, 11.04, 28.44], [-6.06, 5.17, 27.58], [-1.63, 3.47, 27.47], [-3.89, 4.2, 26.82]], "relaxed_positions_A": [[-4.15, 4.15, 7.26], [-2.07, 6.22, 7.36], [-4.15, 4.14, 9.3], [-2.07, 4.14, 9.3], [-4.15, 6.22, 9.3], [-2.08, 6.22, 11.25], [-4.14, 4.15, 11.37], [-2.07, 6.22, 13.87], [-4.14, 4.14, 13.99], [-2.07, 6.22, 15.94], [-4.14, 6.22, 15.94], [-2.07, 4.14, 15.94], [0.0, 8.29, 17.88], [-2.07, 6.22, 18.01], [-4.17, 4.15, 20.51], [-2.08, 6.21, 20.64], [-4.15, 4.15, 22.58], [-2.08, 4.15, 22.61], [-4.15, 6.2, 22.57], [-1.99, 6.3, 24.58], [-0.06, 8.31, 24.54], [-4.15, 8.29, 7.26], [-2.07, 10.36, 7.36], [-4.15, 8.29, 9.3], [-2.07, 8.29, 9.3], [-4.15, 10.36, 9.3], [-2.08, 10.36, 11.25], [-4.14, 8.29, 11.37], [-2.07, 10.36, 13.87], [-4.14, 8.29, 13.99], [-2.07, 10.36, 15.94], [-4.14, 10.36, 15.94], [-2.07, 8.29, 15.94], [-4.14, 4.14, 17.88], [-2.07, 10.36, 18.01], [-4.15, 8.3, 20.5], [-2.07, 10.38, 20.63], [-4.15, 8.29, 22.55], [-2.08, 8.29, 22.52], [-4.14, 10.38, 22.61], [-2.08, 10.27, 24.55], [-4.15, 4.1, 24.64], [-0.0, 0.0, 7.26], [-6.22, 6.22, 7.36], [4.14, 8.29, 9.3], [-6.22, 4.14, 9.3], [-0.0, 2.07, 9.3], [-6.22, 6.22, 11.25], [-0.0, 0.0, 11.37], [-6.22, 6.22, 13.87], [-8.29, 4.14, 13.99], [-6.22, 6.22, 15.94], [0.0, 2.07, 15.94], [-6.22, 4.14, 15.94], [-4.14, 8.29, 17.88], [-6.22, 6.22, 18.01], [-8.27, 4.16, 20.52], [-6.23, 6.22, 20.64], [-8.28, 4.15, 22.59], [-6.23, 4.15, 22.65], [-0.01, 2.06, 22.64], [-6.19, 6.31, 24.54], [-4.15, 8.25, 24.56], [-0.0, 4.15, 7.26], [2.07, 6.22, 7.36], [-0.0, 4.14, 9.3], [2.07, 4.14, 9.3], [-0.0, 6.22, 9.3], [2.07, 6.22, 11.25], [-0.0, 4.15, 11.37], [2.07, 6.22, 13.87], [0.0, 4.14, 13.99], [2.07, 6.22, 15.94], [0.0, 6.22, 15.94], [-6.22, 8.29, 15.94], [4.14, 8.29, 17.88], [2.07, 6.22, 18.01], [-0.03, 4.11, 20.51], [2.08, 6.22, 20.64], [-0.01, 4.15, 22.58], [-6.22, 8.3, 22.53], [-0.01, 6.22, 22.53], [2.05, 6.17, 24.59], [4.12, 8.28, 24.7], [-0.0, 8.29, 7.26], [-2.07, 2.07, 7.36], [-0.0, 8.29, 9.3], [2.07, 8.29, 9.3], [-4.15, 2.07, 9.3], [-2.08, 2.07, 11.25], [-0.0, 8.29, 11.37], [-2.07, 2.07, 13.87], [0.0, 8.29, 13.99], [-2.07, 2.07, 15.94], [-4.14, 2.07, 15.94], [2.07, 8.29, 15.94], [0.0, 4.14, 17.88], [-2.07, 2.07, 18.01], [0.04, 8.31, 20.49], [-2.06, 2.08, 20.63], [0.01, 8.29, 22.54], [2.09, 8.28, 22.6], [-4.14, 2.09, 22.55], [-2.12, 2.06, 24.52], [0.05, 4.22, 24.61], [-7.51, 5.56, 48.75], [-6.4, 7.66, 48.66], [3.62, 7.68, 48.51], [-2.0, 1.27, 47.73], [0.51, 6.13, 46.95], [1.06, 4.04, 46.81], [-3.58, 11.54, 46.73], [-3.01, 9.47, 46.47], [1.4, 7.84, 45.35], [-6.11, 7.89, 45.05], [3.84, 8.12, 44.96], [-5.22, 9.98, 43.84], [-1.09, 7.99, 43.81], [0.87, 6.62, 42.68], [-3.07, 9.13, 42.64], [-3.31, 11.58, 42.16], [-5.89, 7.66, 41.2], [1.14, 7.73, 40.92], [-3.82, 8.25, 40.9], [3.2, 8.32, 40.62], [0.62, 4.41, 39.66], [0.39, 6.86, 39.18], [-3.56, 9.36, 39.14], [0.48, 1.78, 38.02], [2.53, 6.01, 37.99], [1.77, 3.73, 36.87], [3.42, 8.1, 36.81], [-4.08, 8.13, 36.33], [0.33, 6.55, 35.38], [0.91, 4.48, 35.11], [-3.75, 11.96, 35.07], [-3.16, 9.89, 34.8], [1.25, 8.32, 33.84], [2.03, 4.21, 33.36], [-0.46, 0.29, 33.31], [2.91, 6.29, 32.19], [-1.25, 8.45, 32.16], [0.69, 7.01, 31.04], [-3.26, 9.52, 30.98], [-3.38, 12.02, 30.72], [-6.06, 8.17, 29.42], [0.96, 8.09, 29.26], [-3.98, 8.78, 29.14], [3.08, 8.74, 29.12], [0.28, 4.98, 28.01], [0.33, 7.37, 27.45], [-3.74, 9.92, 27.45], [3.83, 8.39, 26.79], [-1.3, 7.63, 48.75], [-0.18, 9.73, 48.66], [-2.59, 5.6, 48.51], [-4.08, 7.48, 47.73], [-5.71, 4.06, 46.95], [-1.01, 10.25, 46.81], [-1.51, 5.32, 46.73], [-0.94, 3.25, 46.47], [-4.82, 5.77, 45.35], [0.11, 9.96, 45.05], [-2.37, 6.05, 44.96], [-3.15, 3.76, 43.84], [-7.31, 5.92, 43.81], [-5.34, 4.55, 42.68], [-1.0, 2.91, 42.64], [-1.24, 5.36, 42.16], [0.33, 9.74, 41.2], [-5.08, 5.66, 40.92], [-1.75, 2.04, 40.9], [-3.01, 6.25, 40.62], [-1.45, 10.62, 39.66], [-5.83, 4.78, 39.18], [-1.49, 3.14, 39.14], [-1.59, 7.99, 38.02], [-3.68, 3.94, 37.99], [-0.3, 9.95, 36.87], [-2.79, 6.03, 36.81], [-2.01, 1.91, 36.33], [-5.89, 4.48, 35.38], [-1.16, 10.7, 35.11], [-1.67, 5.75, 35.07], [-1.09, 3.68, 34.8], [-4.97, 6.25, 33.84], [-4.19, 2.13, 33.36], [-2.53, 6.5, 33.31], [-3.3, 4.22, 32.19], [0.82, 2.24, 32.16], [-5.44, 5.09, 31.05], [-1.13, 3.43, 31.0], [-1.49, 5.87, 30.43], [0.22, 10.12, 29.65], [-5.24, 6.17, 29.25], [-1.89, 2.49, 29.3], [-3.19, 6.75, 28.83], [-1.7, 11.02, 28.39], [-6.05, 5.17, 27.6], [-1.6, 3.45, 27.47], [-3.87, 4.2, 26.82]], "largest_force_eV_per_A": 0.05}, "notes_on_the_results": {"warnings": ["Ag₂SiS₃'s bare levels, and so the dipole, are those of its partly filled plane, and may be far from a real surface's. So may the line-up, where the crystals hardly bond.", "The joined cell has rearranged, moving an atom of Ag in Ag₂SiS₃ by 2.4 Å, and another search could end elsewhere."]}, "run_times": ["structure search with the learned potential PET-MAD and D3 (201 atoms): 683 s on 16 vCPUs (AMD EPYC).", "r²SCAN+rVV10 potentials and edges of a bulk crystal in our DFT code, 2 runs (7 to 24 atoms): 5 to 13 s each on 16 vCPUs (AMD EPYC).", "HSE06 band edges of a bulk crystal in our DFT code (7 atoms): 8 s on 16 vCPUs (Intel Xeon).", "HSE06 band edges of a bulk crystal in our DFT code (24 atoms): 30 s on 60 vCPUs (AMD EPYC).", "r²SCAN+rVV10 relaxation of a slab in our DFT code, 5 runs (96 to 201 atoms): 54 to 1,087 s each on 16 vCPUs (AMD EPYC, Intel Xeon).", "r²SCAN+rVV10 single point of a slab in our DFT code, 5 runs (96 to 201 atoms): 19 to 334 s each on 16 vCPUs (AMD EPYC, Intel Xeon)."]}